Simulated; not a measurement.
{"material": "P-3m1 CaI₂(0001) on R-3 Ba₂BiSbO₆(10-11)", "family": "junctions of semiconductors and insulators", "design": {"substrate": "Ba2BiSbO6", "film": "CaI2", "fit": 1}, "method": "One abrupt interface between two stoichiometric slabs in vacuum, at 0 K, with the film strained to the substrate. Indices are on the axes of each space group's standard setting. Each crystal was relaxed beforehand in r²SCAN+rVV10 in VASP. The learned potential PET-MAD ranked its faces and endings, and with D3 chose the arrangement, and but for magnetic metals and some other magnets set the film's thinning and inner displacements and each slab's far face, which DFT holds as they are. r²SCAN+rVV10 in our DFT code (PAW, 480 eV, dipole correction) relaxed up to 6 Å on each side of the interface, and the same atoms of each slab alone, for up to three pairs of endings. The values are those of the pair with the highest work of separation less the cost of its two cuts, which is the potential's less what the bare slabs gain in DFT. Band edges are those of the unstrained bulk crystals in HSE06, plus any spin–orbit shift from r²SCAN in VASP, lined up by the atoms' potentials in each slab's middle, and followed to the interface along any field there.", "check_against_measurements": {"summary": "The valence offsets were compared with published measurements on 103 pairs, whatever face was measured, and the conduction offsets on 40, many of them derived from measured gaps. They were 0.91 and 0.93 eV off (root mean square). Half of the valence offsets were within 0.38 eV, but 19 missed by over 1 eV, and the worst by 3.9 eV. Sorted afterwards, those with a face that is said to be made neutral by a partly filled plane, or with a warning of a field, did no better than predicting no change, and those with a gap of over 6 eV were about 1.2 eV off. The work and the dipole are unchecked. About a fifth of the library was added after this comparison: most of its magnets, ordered alloys and semimetals, every crystal of over 24 atoms, and those with Pr, Nd or a noble gas.", "properties": {"valence offset": {"bar": "missed, with a mean error in a change of 0.92 eV, against a bar of 0.35 and 1.76 for predicting no change", "least_change_taken_as_resolved": "0.95 eV"}, "conduction offset": {"bar": "missed, with a mean error in a change of 0.70 eV, against a bar of 0.35 and 1.42 for predicting no change", "least_change_taken_as_resolved": "0.95 eV"}}}, "warnings": ["Nothing tests how far the two crystals would react in time, or whether this interface could be grown. Other faces, endings or oxygen contents can give very different values."], "caution": "Some of these results are doubtful; see the notes after them.", "substrate": {"formula": "Ba2BiSbO6", "space_group": "R-3", "lattice_lengths_A": [6.066, 6.066, 14.669], "face": "(10-11)", "cells_in_the_ending": 2, "outer_planes_before_relaxing": "Bi, Ba₂O₄ at 1.2 Å, O₂ at 1.6 Å, Sb₂ at 2.5 Å", "on_the_relaxed_bare_face": "each element's outermost atom lies at a depth of 0.0 Å for Bi, 0.7 Å for O, 1.0 Å for Ba and 2.2 Å for Sb", "hse06_gap_eV": 2.7, "r2scan_rvv10_gap_without_spin_orbit_coupling_eV": 2.34, "spin_orbit_coupling_included": true, "bare_ionisation_energy_eV": 3.94, "bare_electron_affinity_eV": 1.24}, "film": {"formula": "CaI2", "space_group": "P-3m1", "lattice_lengths_A": [4.473, 4.473, 6.988], "face": "(0001)", "cells_in_the_ending": 1, "outer_planes_before_relaxing": "I, Ca at 1.8 Å", "on_the_relaxed_bare_face": "each element's outermost atom lies at a depth of 0.0 Å for I and 1.7 Å for Ca", "note": "The lattice lengths are the unstrained crystal's, and the bare levels the strained film's.", "hse06_gap_eV": 4.28, "r2scan_rvv10_gap_without_spin_orbit_coupling_eV": 3.91, "spin_orbit_coupling_included": true, "bare_ionisation_energy_eV": 6.84, "bare_electron_affinity_eV": 2.56}, "fit": "7 cells of CaI₂(0001) on 4 of Ba₂BiSbO₆(10-11), with [41-50] along [01-1-1], in 126.0 Å² and 223 atoms; the film is strained by +2.5% and +1.4% in the plane and −2.1% along its normal", "values": {"valence_offset_eV": -3.01, "conduction_offset_eV": -1.43, "work_of_separation_J_per_m2": 0.19, "shortest_distance_across_A": 3.61, "interface_dipole_eV": -0.12, "alignment": "staggered (type II), with the lower conduction edge in CaI₂ and the higher valence edge in Ba₂BiSbO₆"}, "standard_errors": {}, "definitions": {"valence_offset_eV": "The film's valence edge less the substrate's.", "conduction_offset_eV": "The film's conduction edge less the substrate's.", "work_of_separation_J_per_m2": "The energy to part the interface into two relaxed slabs, with the film still strained.", "shortest_distance_across_A": "The shortest distance between an atom of the substrate and one of the film.", "interface_dipole_eV": "How far joining raises the film's levels against the substrate's, from where a common vacuum level puts them."}, "search": ["the learned potential PET-MAD, with D3's dispersion, relaxed 32 placings, and has a work of separation of 0.27 J/m² for this one", "Ba₂BiSbO₆(10-11) is made neutral by a partly filled outer plane, and ends, before relaxing and in 2 cells of its face, in Bi, Ba₂O₄ at 1.2 Å, O₂ at 1.6 Å, Sb₂ at 2.5 Å", "CaI₂ ends, before relaxing and in one cell of its face, in I, Ca at 1.8 Å"], "other_endings": [], "bonding": "shortest distance across 3.61 Å (I–Bi, the film's atom first); contacts within 1.17 times their covalent radii and 0.7 Å of both atoms' shortest: I–Ba 0.8 per nm² at 3.92 Å", "structure": {"cell_A": [[5.911, 10.476, 0.0], [-12.029, 0.0, 0.0], [0.0, 0.0, 53.76]], "symbols": "Bi O O Ba Ba O O O O Sb Sb O O O O Ba Ba O O Bi Bi O O Ba Ba O O O O Sb Sb O O O O Ba Ba O O Bi Bi O O Ba Ba O O O O Sb Sb O O O O Ba Ba O O Bi Bi O O Ba Ba O O O O Sb Sb O O O O Ba Ba O O Bi Bi O O Ba Ba O O O O Sb Sb O O O O Ba Ba O O Bi Bi O O Ba Ba O O O O Sb Sb O O O O Ba Ba O O Bi Bi O O Ba Ba O O O O Sb Sb O O O O Ba Ba O O Bi Bi O O Ba Ba O O O O Sb Sb O O O O Ba Ba O O Bi I Ca I I Ca I I Ca I I Ca I I Ca I I Ca I I Ca I I Ca I I Ca I I Ca I I Ca I I Ca I I Ca I I Ca I I Ca I I Ca I I Ca I I Ca I I Ca I I Ca I I Ca I", "substrate_atoms": 160, "positions_from_the_learned_potential_A": [[-0.13, 6.92, 7.32], [-0.24, 5.0, 8.03], [-3.08, 10.01, 8.16], [-3.2, 4.64, 8.33], [-6.36, 0.25, 8.36], [-1.64, 2.53, 8.6], [-4.43, 7.28, 8.44], [-4.78, 2.55, 8.58], [-1.5, 7.66, 8.68], [-0.19, 3.44, 9.53], [-3.22, 8.64, 9.48], [-1.58, 4.51, 10.5], [-4.84, 9.49, 10.3], [-4.84, 4.5, 10.54], [-1.97, 9.7, 10.68], [-3.23, 1.59, 10.58], [-0.14, 6.92, 10.88], [-0.18, 2.01, 10.94], [-3.19, 7.25, 10.89], [-3.15, 5.17, 12.01], [-0.23, 10.43, 12.0], [-3.11, 3.14, 13.1], [-0.16, 8.38, 13.1], [-0.14, 3.43, 13.25], [-3.2, 8.67, 13.25], [-4.37, 0.63, 13.36], [-1.41, 5.87, 13.36], [-1.56, 0.82, 13.57], [-4.62, 6.06, 13.57], [-3.11, 1.7, 14.48], [-0.16, 6.93, 14.48], [-4.66, 2.57, 15.39], [-1.7, 7.81, 15.39], [-1.85, 2.76, 15.61], [-4.91, 8.0, 15.61], [-0.17, 10.44, 15.72], [-3.13, 5.2, 15.72], [-3.11, 0.25, 15.86], [-0.15, 5.49, 15.86], [-0.1, 3.45, 16.96], [-3.16, 8.69, 16.96], [-0.06, 1.42, 18.05], [-3.11, 6.65, 18.05], [-3.09, 1.71, 18.2], [-0.14, 6.94, 18.2], [-1.41, 9.38, 18.3], [-4.37, 4.14, 18.3], [-4.62, 9.57, 18.52], [-1.56, 4.33, 18.52], [-0.16, 10.45, 19.43], [-3.11, 5.21, 19.43], [-1.6, 0.85, 20.34], [-4.66, 6.08, 20.34], [-4.81, 1.04, 20.56], [-1.85, 6.28, 20.56], [-3.13, 8.71, 20.66], [-0.07, 3.47, 20.66], [-0.15, 9.0, 20.81], [-3.11, 3.76, 20.81], [-3.03, 1.72, 21.95], [-0.13, 6.98, 21.94], [-3.06, 10.13, 22.95], [-0.1, 4.88, 22.98], [-5.92, 0.07, 23.36], [-3.14, 5.23, 23.03], [-4.44, 7.67, 23.35], [-1.28, 2.43, 23.21], [-1.67, 7.64, 23.42], [-4.41, 2.66, 23.62], [-3.06, 8.71, 24.38], [-0.06, 3.52, 24.43], [-4.48, 9.63, 25.32], [-1.81, 4.43, 25.21], [-1.62, 9.62, 25.31], [-4.91, 4.91, 25.4], [-6.06, 7.58, 25.68], [-2.78, 1.43, 25.63], [-3.05, 7.17, 25.81], [-0.18, 2.15, 25.74], [-3.19, 5.25, 26.54], [-6.15, 6.92, 7.32], [-6.25, 5.0, 8.03], [2.93, 10.01, 8.16], [-9.22, 4.64, 8.33], [-0.35, 0.25, 8.36], [-7.65, 2.53, 8.6], [1.58, 7.28, 8.44], [1.23, 2.55, 8.58], [-7.51, 7.66, 8.68], [-6.21, 3.44, 9.53], [2.8, 8.64, 9.48], [-7.59, 4.51, 10.5], [1.17, 9.49, 10.3], [1.17, 4.5, 10.54], [4.04, 9.7, 10.68], [-9.24, 1.59, 10.58], [-6.15, 6.92, 10.88], [-6.2, 2.01, 10.94], [2.82, 7.25, 10.89], [2.87, 5.17, 12.01], [5.78, 10.43, 12.0], [-9.13, 3.14, 13.1], [-6.17, 8.38, 13.1], [-6.15, 3.43, 13.25], [2.82, 8.67, 13.25], [-10.38, 0.63, 13.36], [-7.43, 5.87, 13.36], [-7.58, 0.82, 13.57], [1.39, 6.06, 13.57], [-9.13, 1.7, 14.48], [-6.17, 6.93, 14.48], [1.36, 2.57, 15.39], [4.31, 7.81, 15.39], [-7.87, 2.76, 15.61], [1.1, 8.0, 15.61], [5.84, 10.44, 15.72], [2.89, 5.2, 15.72], [-9.12, 0.25, 15.86], [-6.17, 5.49, 15.86], [-6.12, 3.45, 16.96], [2.85, 8.69, 16.96], [-6.07, 1.42, 18.05], [2.9, 6.65, 18.05], [-9.11, 1.71, 18.2], [-6.15, 6.94, 18.2], [4.6, 9.38, 18.3], [1.65, 4.14, 18.3], [1.39, 9.57, 18.52], [-7.58, 4.33, 18.52], [5.86, 10.45, 19.43], [2.9, 5.21, 19.43], [-7.61, 0.85, 20.34], [1.36, 6.08, 20.34], [-10.82, 1.04, 20.56], [-7.87, 6.28, 20.56], [2.89, 8.71, 20.66], [-6.08, 3.47, 20.66], [-6.17, 9.0, 20.81], [-9.12, 3.76, 20.81], [-9.03, 1.72, 21.94], [-6.13, 6.97, 21.94], [2.93, 10.12, 22.97], [-6.09, 4.86, 22.95], [-11.95, 0.07, 23.33], [2.86, 5.24, 23.01], [1.57, 7.66, 23.38], [-7.26, 2.42, 23.17], [-7.69, 7.64, 23.43], [-10.45, 2.67, 23.6], [2.95, 8.7, 24.4], [-6.07, 3.51, 24.4], [1.54, 9.6, 25.36], [-7.82, 4.4, 25.13], [4.39, 9.63, 25.31], [1.13, 4.9, 25.43], [-0.05, 7.54, 25.67], [-8.81, 1.43, 25.59], [3.02, 7.14, 25.85], [-6.2, 2.14, 25.72], [2.89, 5.2, 26.53], [-0.24, 8.67, 46.44], [2.34, 9.16, 44.71], [-5.3, 0.68, 42.98], [-0.21, 8.65, 39.63], [2.36, 9.15, 37.89], [-5.29, 0.66, 36.15], [-0.16, 8.73, 32.83], [2.4, 9.22, 31.08], [-5.22, 0.71, 29.27], [-3.65, 5.67, 46.44], [-1.07, 6.17, 44.71], [-2.8, 8.16, 42.98], [-3.62, 5.65, 39.63], [-1.05, 6.15, 37.89], [-2.78, 8.15, 36.15], [-3.69, 5.63, 32.84], [-1.07, 6.17, 31.3], [-2.72, 8.09, 29.38], [-4.55, 10.16, 46.44], [-7.88, 0.18, 44.71], [-9.62, 2.18, 42.98], [-4.52, 10.14, 39.63], [-7.86, 0.17, 37.89], [-9.6, 2.16, 36.15], [-4.42, 10.13, 32.8], [-7.77, 0.16, 31.05], [-9.57, 2.17, 29.33], [-7.05, 2.68, 46.44], [-4.48, 3.18, 44.71], [-6.21, 5.17, 42.98], [-7.03, 2.66, 39.63], [-4.45, 3.16, 37.89], [-6.19, 5.15, 36.15], [-7.02, 2.67, 32.78], [-4.43, 3.13, 31.13], [-6.16, 5.18, 29.32], [-7.96, 7.17, 46.44], [-5.38, 7.67, 44.71], [4.92, 9.66, 42.98], [-7.93, 7.15, 39.63], [-5.36, 7.65, 37.89], [4.93, 9.64, 36.15], [-7.93, 7.19, 32.78], [-5.33, 7.68, 31.11], [5.0, 9.64, 29.3], [-2.74, 1.18, 46.44], [-0.17, 1.68, 44.71], [-1.9, 3.67, 42.98], [-2.72, 1.16, 39.63], [-0.14, 1.66, 37.89], [-1.88, 3.66, 36.15], [-2.68, 1.17, 32.84], [-0.08, 1.6, 31.17], [-1.77, 3.61, 29.49], [0.67, 4.18, 46.44], [-8.79, 4.67, 44.71], [1.51, 6.67, 42.98], [0.69, 4.16, 39.63], [-8.76, 4.66, 37.89], [1.53, 6.65, 36.15], [0.75, 4.13, 32.85], [-8.75, 4.68, 31.14], [1.42, 6.71, 29.46]], "relaxed_positions_A": [[-0.13, 6.92, 7.32], [-0.24, 5.0, 8.03], [-3.08, 10.01, 8.16], [-3.2, 4.64, 8.33], [-6.36, 0.25, 8.36], [-1.64, 2.53, 8.6], [-4.43, 7.28, 8.44], [-4.78, 2.55, 8.58], [-1.5, 7.66, 8.68], [-0.19, 3.44, 9.53], [-3.22, 8.64, 9.48], [-1.58, 4.51, 10.5], [-4.84, 9.49, 10.3], [-4.84, 4.5, 10.54], [-1.97, 9.7, 10.68], [-3.23, 1.59, 10.58], [-0.14, 6.92, 10.88], [-0.18, 2.01, 10.94], [-3.19, 7.25, 10.89], [-3.15, 5.17, 12.01], [-0.23, 10.43, 12.0], [-3.11, 3.14, 13.1], [-0.16, 8.38, 13.1], [-0.14, 3.43, 13.25], [-3.2, 8.67, 13.25], [-4.37, 0.63, 13.36], [-1.41, 5.87, 13.36], [-1.56, 0.82, 13.57], [-4.62, 6.06, 13.57], [-3.11, 1.7, 14.48], [-0.16, 6.93, 14.48], [-4.66, 2.57, 15.39], [-1.7, 7.81, 15.39], [-1.85, 2.76, 15.61], [-4.91, 8.0, 15.61], [-0.17, 10.44, 15.72], [-3.13, 5.2, 15.72], [-3.11, 0.25, 15.86], [-0.15, 5.49, 15.86], [-0.1, 3.45, 16.96], [-3.16, 8.69, 16.96], [-0.06, 1.42, 18.05], [-3.11, 6.65, 18.05], [-3.09, 1.71, 18.2], [-0.14, 6.94, 18.2], [-1.41, 9.38, 18.3], [-4.37, 4.14, 18.3], [-4.62, 9.57, 18.52], [-1.56, 4.33, 18.52], [-0.16, 10.45, 19.43], [-3.11, 5.21, 19.43], [-1.6, 0.85, 20.34], [-4.66, 6.08, 20.34], [-4.81, 1.04, 20.56], [-1.85, 6.28, 20.56], [-3.13, 8.71, 20.66], [-0.07, 3.47, 20.66], [-0.15, 9.0, 20.81], [-3.11, 3.76, 20.81], [-3.03, 1.72, 21.92], [-0.13, 6.99, 21.9], [-3.09, 10.18, 22.99], [-0.12, 4.89, 23.02], [-5.94, 0.04, 23.32], [-3.14, 5.24, 23.02], [-4.45, 7.69, 23.34], [-1.3, 2.42, 23.24], [-1.68, 7.69, 23.37], [-4.44, 2.66, 23.59], [-3.08, 8.72, 24.38], [-0.06, 3.5, 24.43], [-4.5, 9.61, 25.34], [-1.82, 4.44, 25.23], [-1.64, 9.62, 25.32], [-4.9, 4.91, 25.4], [-6.08, 7.53, 25.6], [-2.81, 1.45, 25.55], [-3.03, 7.16, 25.81], [-0.18, 2.18, 25.79], [-3.2, 5.25, 26.54], [-6.15, 6.92, 7.32], [-6.25, 5.0, 8.03], [2.93, 10.01, 8.16], [-9.22, 4.64, 8.33], [-0.35, 0.25, 8.36], [-7.65, 2.53, 8.6], [1.58, 7.28, 8.44], [1.23, 2.55, 8.58], [-7.51, 7.66, 8.68], [-6.21, 3.44, 9.53], [2.8, 8.64, 9.48], [-7.59, 4.51, 10.5], [1.17, 9.49, 10.3], [1.17, 4.5, 10.54], [4.04, 9.7, 10.68], [-9.24, 1.59, 10.58], [-6.15, 6.92, 10.88], [-6.2, 2.01, 10.94], [2.82, 7.25, 10.89], [2.87, 5.17, 12.01], [5.78, 10.43, 12.0], [-9.13, 3.14, 13.1], [-6.17, 8.38, 13.1], [-6.15, 3.43, 13.25], [2.82, 8.67, 13.25], [-10.38, 0.63, 13.36], [-7.43, 5.87, 13.36], [-7.58, 0.82, 13.57], [1.39, 6.06, 13.57], [-9.13, 1.7, 14.48], [-6.17, 6.93, 14.48], [1.36, 2.57, 15.39], [4.31, 7.81, 15.39], [-7.87, 2.76, 15.61], [1.1, 8.0, 15.61], [5.84, 10.44, 15.72], [2.89, 5.2, 15.72], [-9.12, 0.25, 15.86], [-6.17, 5.49, 15.86], [-6.12, 3.45, 16.96], [2.85, 8.69, 16.96], [-6.07, 1.42, 18.05], [2.9, 6.65, 18.05], [-9.11, 1.71, 18.2], [-6.15, 6.94, 18.2], [4.6, 9.38, 18.3], [1.65, 4.14, 18.3], [1.39, 9.57, 18.52], [-7.58, 4.33, 18.52], [5.86, 10.45, 19.43], [2.9, 5.21, 19.43], [-7.61, 0.85, 20.34], [1.36, 6.08, 20.34], [-10.82, 1.04, 20.56], [-7.87, 6.28, 20.56], [2.89, 8.71, 20.66], [-6.08, 3.47, 20.66], [-6.17, 9.0, 20.81], [-9.12, 3.76, 20.81], [-9.04, 1.72, 21.91], [-6.14, 6.98, 21.91], [2.9, 10.17, 23.0], [-6.11, 4.87, 22.97], [-11.97, 0.05, 23.3], [2.85, 5.25, 23.01], [1.56, 7.68, 23.36], [-7.29, 2.39, 23.22], [-7.7, 7.69, 23.39], [-10.47, 2.66, 23.59], [2.94, 8.71, 24.39], [-6.07, 3.5, 24.4], [1.51, 9.58, 25.38], [-7.82, 4.42, 25.14], [4.37, 9.63, 25.32], [1.14, 4.89, 25.46], [-0.07, 7.49, 25.6], [-8.83, 1.44, 25.52], [3.02, 7.13, 25.86], [-6.18, 2.2, 25.78], [2.9, 5.19, 26.53], [-0.23, 8.68, 46.46], [2.34, 9.18, 44.73], [-5.3, 0.7, 43.0], [-0.21, 8.66, 39.65], [2.36, 9.16, 37.91], [-5.29, 0.68, 36.17], [-0.17, 8.73, 32.8], [2.39, 9.24, 31.0], [-5.23, 0.7, 29.2], [-3.64, 5.69, 46.46], [-1.07, 6.19, 44.73], [-2.8, 8.18, 43.0], [-3.62, 5.67, 39.65], [-1.04, 6.17, 37.91], [-2.78, 8.16, 36.17], [-3.7, 5.63, 32.81], [-1.08, 6.16, 31.23], [-2.72, 8.11, 29.33], [-4.55, 10.18, 46.46], [-7.88, 0.2, 44.73], [-9.61, 2.19, 43.0], [-4.52, 10.16, 39.65], [-7.86, 0.18, 37.91], [-9.6, 2.18, 36.17], [-4.42, 10.11, 32.78], [-7.77, 0.16, 30.97], [-9.57, 2.17, 29.31], [-7.05, 2.7, 46.46], [-4.47, 3.19, 44.73], [-6.2, 5.19, 43.0], [-7.02, 2.68, 39.65], [-4.45, 3.18, 37.91], [-6.19, 5.17, 36.17], [-7.01, 2.67, 32.73], [-4.43, 3.13, 31.02], [-6.17, 5.18, 29.27], [-7.95, 7.19, 46.46], [-5.38, 7.68, 44.73], [4.92, 9.68, 43.0], [-7.93, 7.17, 39.65], [-5.35, 7.67, 37.91], [4.94, 9.66, 36.17], [-7.93, 7.19, 32.73], [-5.34, 7.68, 31.02], [4.99, 9.65, 29.25], [-2.74, 1.2, 46.46], [-0.16, 1.7, 44.73], [-1.89, 3.69, 43.0], [-2.71, 1.18, 39.65], [-0.14, 1.68, 37.91], [-1.88, 3.68, 36.17], [-2.7, 1.17, 32.8], [-0.07, 1.59, 31.12], [-1.73, 3.6, 29.46], [0.67, 4.19, 46.46], [-8.78, 4.69, 44.73], [1.51, 6.68, 43.0], [0.69, 4.17, 39.65], [-8.76, 4.67, 37.91], [1.53, 6.67, 36.17], [0.75, 4.13, 32.82], [-8.75, 4.68, 31.04], [1.4, 6.73, 29.43]], "largest_force_eV_per_A": 0.072}, "notes_on_the_results": {"known_limit": "Ba₂BiSbO₆'s gap here, which adds spin–orbit shifts from r²SCAN in VASP to HSE06's edges at a set of k-points, is probably wider than HSE06's own. ", "warnings": ["Ba₂BiSbO₆'s bare levels, and so the dipole, are those of its partly filled plane, and may be far from a real surface's. So may the line-up, where the crystals hardly bond."]}, "run_times": ["structure search with the learned potential PET-MAD and D3 (223 atoms): 505 s on 16 vCPUs (AMD EPYC).", "r²SCAN+rVV10 potentials and edges of a bulk crystal in our DFT code, 2 runs (3 to 10 atoms): 3 to 5 s each on 16 vCPUs (AMD EPYC).", "HSE06 band edges of a bulk crystal in our DFT code, 2 runs (3 to 10 atoms): 5 to 11 s each on 16 vCPUs (AMD EPYC, Intel Xeon).", "r²SCAN+rVV10 relaxation of a slab in our DFT code, 3 runs (63 to 223 atoms): 55 to 1,332 s each on 16 vCPUs (AMD EPYC, Intel Xeon).", "r²SCAN+rVV10 single point of a slab in our DFT code, 3 runs (63 to 223 atoms): 46 to 506 s each on 16 vCPUs (Intel Xeon)."]}